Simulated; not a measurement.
{"material": "Pnma TaVO₅(100) on R3m GeTe(11-20)", "family": "junctions of semiconductors and insulators", "design": {"substrate": "GeTe", "film": "TaVO5", "fit": 1}, "method": "One abrupt interface between two stoichiometric slabs in vacuum, at 0 K, with the film strained to the substrate. Indices are on the axes of each space group's standard setting. Each crystal was relaxed beforehand in r²SCAN+rVV10 in VASP. The learned potential PET-MAD ranked its faces and endings, and with D3 chose the arrangement, and but for magnetic metals and some other magnets set the film's thinning and inner displacements and each slab's far face, which DFT holds as they are. r²SCAN+rVV10 in our DFT code (PAW, 480 eV, dipole correction) relaxed up to 6 Å on each side of the interface, and the same atoms of each slab alone, for up to three pairs of endings. The values are those of the pair with the highest work of separation less the cost of its two cuts, which is the potential's less what the bare slabs gain in DFT. Band edges are those of the unstrained bulk crystals in HSE06, plus any spin–orbit shift, lined up by the atoms' potentials in each slab's middle, and followed to the interface along any field there. The spin–orbit shifts of GeTe are HSE06's own, on that build. They're how far the whole zone's edges move, against the mean potential, when the coupling is turned on. The spin–orbit shifts of TaVO₅ are from r²SCAN in VASP.", "check_against_measurements": {"summary": "The valence offsets were compared with published measurements on 103 pairs, whatever face was measured, and the conduction offsets on 40, many of them derived from measured gaps. They were 0.91 and 0.93 eV off (root mean square). Half of the valence offsets were within 0.38 eV, but 19 missed by over 1 eV, and the worst by 3.9 eV. Sorted afterwards, those with a face that is said to be made neutral by a partly filled plane, or with a warning of a field, did no better than predicting no change, and those with a gap of over 6 eV were about 1.2 eV off. The work and the dipole are unchecked. About a fifth of the library was added after this comparison: most of its magnets, ordered alloys and semimetals, every crystal of over 24 atoms, and those with Pr, Nd or a noble gas.", "properties": {"valence offset": {"bar": "missed, with a mean error in a change of 0.92 eV, against a bar of 0.35 and 1.76 for predicting no change", "least_change_taken_as_resolved": "0.95 eV"}, "conduction offset": {"bar": "missed, with a mean error in a change of 0.70 eV, against a bar of 0.35 and 1.42 for predicting no change", "least_change_taken_as_resolved": "0.95 eV"}}}, "known_limit": "Our DFT code often warns that a k-mesh, which is shifted off Γ, lacks the crystal's symmetry. For 107 bulk crystals with that warning, the HSE06 gaps were within 0.1 eV of VASP's. Its effect on the slabs is untested.", "warnings": ["Only those faces of TaVO₅ that have small cells were tried, so it may have one of lower energy.", "Nothing tests how far the two crystals would react in time, or whether this interface could be grown. Other faces, endings or oxygen contents can give very different values."], "caution": "Some of these results are doubtful; see the notes after them.", "substrate": {"formula": "GeTe", "space_group": "R3m", "lattice_lengths_A": [4.177, 4.177, 10.751], "face": "(11-20)", "cells_in_the_ending": 1, "outer_planes_before_relaxing": "GeTe, GeTe at 2.1 Å", "on_the_relaxed_bare_face": "each element's outermost atom lies at a depth of 0.0 Å for Te and 0.2 Å for Ge", "hse06_gap_eV": 0.6, "r2scan_rvv10_gap_without_spin_orbit_coupling_eV": 0.55, "spin_orbit_coupling_included": true, "bare_ionisation_energy_eV": 4.65, "bare_electron_affinity_eV": 4.05}, "film": {"formula": "TaVO5", "space_group": "Pnma", "lattice_lengths_A": [11.886, 5.54, 6.951], "face": "(100)", "cells_in_the_ending": 1, "outer_planes_before_relaxing": "O, V at 1.7 Å, O₂ at 2.1 Å, TaO at 2.7 Å", "on_the_relaxed_bare_face": "each element's outermost atom lies at a depth of 0.0 Å for O, 1.5 Å for V and 2.8 Å for Ta", "note": "The lattice lengths are the unstrained crystal's, and the bare levels the strained film's.", "hse06_gap_eV": 3.5, "r2scan_rvv10_gap_without_spin_orbit_coupling_eV": 2.52, "spin_orbit_coupling_included": true, "bare_ionisation_energy_eV": 9.38, "bare_electron_affinity_eV": 5.88}, "fit": "2 cells of TaVO₅(100) on 3 of GeTe(11-20), with [001] along [1-100], in 77.8 Å² and 178 atoms; the film is strained by +4.1% and −3.0% in the plane and −0.6% along its normal", "values": {"valence_offset_eV": null, "conduction_offset_eV": null, "work_of_separation_J_per_m2": 0.28, "shortest_distance_across_A": 1.96, "interface_dipole_eV": null, "alignment": null}, "standard_errors": {"valence_offset_eV": null, "conduction_offset_eV": null, "interface_dipole_eV": null}, "definitions": {"valence_offset_eV": "The film's valence edge less the substrate's.", "conduction_offset_eV": "The film's conduction edge less the substrate's.", "work_of_separation_J_per_m2": "The energy to part the interface into two relaxed slabs, with the film still strained.", "shortest_distance_across_A": "The shortest distance between an atom of the substrate and one of the film.", "interface_dipole_eV": "How far joining raises the film's levels against the substrate's, from where a common vacuum level puts them.", "standard_errors": "Rough allowances for tied endings, a field in a slab, charge in r²SCAN's bands or a semimetal's gap on the k-mesh. They aren't statistical, and leave out the method's own error."}, "search": ["the learned potential PET-MAD, with D3's dispersion, relaxed 32 placings, and has a work of separation of 0.50 J/m² for this one", "GeTe ends, before relaxing and in one cell of its face, in GeTe, GeTe at 2.1 Å", "TaVO₅ ends, before relaxing and in one cell of its face, in O, V at 1.7 Å, O₂ at 2.1 Å, TaO at 2.7 Å"], "other_endings": [], "bonding": "shortest distance across 1.96 Å (O–Ge, the film's atom first); contacts within 1.17 times their covalent radii and 0.7 Å of both atoms' shortest: O–Ge 1.3 per nm² at 1.96 Å", "structure": {"cell_A": [[-4.039, 6.002, 0.0], [-8.92, -6.002, 0.0], [0.0, 0.0, 60.48]], "symbols": "Ge Te Ge Te Ge Te Ge Te Ge Te Ge Te Ge Te Ge Te Ge Te Ge Te Ge Te Ge Te Ge Te Ge Te Ge Te Ge Te Ge Te Ge Te Ge Te Ge Te Ge Te Ge Te Ge Te Ge Te Ge Te Ge Te Ge Te Ge Te Ge Te Ge Te Ge Te Ge Te Ge Te O V O O O Ta O O Ta O O O V O O V O O O Ta O O Ta O O O V O O V O O O Ta O O Ta O O O V O O V O O O Ta O O Ta O O O V O O V O O O Ta O O Ta O O O V O O V O O O Ta O O Ta O O O V O O V O O O Ta O O Ta O O O V O O V O O O Ta O O Ta O O O V O", "substrate_atoms": 66, "positions_from_the_learned_potential_A": [[-0.3, 0.07, 7.15], [-4.53, 2.76, 6.88], [-6.56, 2.94, 8.76], [-2.52, -0.22, 8.95], [-0.09, 0.08, 11.22], [-4.5, 2.79, 11.14], [-6.36, 2.99, 13.21], [-2.47, -0.21, 13.21], [-4.06, 5.99, 15.3], [-4.49, 2.79, 15.3], [-6.36, 2.99, 17.38], [-2.47, -0.21, 17.38], [-4.06, 5.99, 19.47], [-4.49, 2.79, 19.47], [-6.36, 2.99, 21.56], [-2.47, -0.21, 21.56], [-0.04, 0.05, 23.65], [-4.49, 2.83, 23.6], [-6.57, 3.03, 25.99], [-2.5, -0.14, 25.79], [-0.22, 0.09, 27.63], [-4.52, 2.88, 27.8], [-8.94, 0.07, 7.15], [-9.13, -3.24, 6.88], [-2.24, 2.94, 8.76], [-11.16, -0.22, 8.95], [-8.73, 0.08, 11.22], [-9.1, -3.21, 11.14], [-2.04, 2.99, 13.21], [-11.11, -0.21, 13.21], [-8.66, -0.01, 15.3], [-9.09, -3.21, 15.3], [-2.04, 2.99, 17.38], [-11.11, -0.21, 17.38], [-8.66, -0.01, 19.47], [-9.09, -3.21, 19.47], [-2.04, 2.99, 21.56], [-11.11, -0.21, 21.56], [-8.69, 0.1, 23.61], [-9.09, -3.2, 23.59], [-2.2, 3.0, 25.94], [-11.17, -0.18, 25.79], [-8.5, 0.29, 28.13], [-9.05, -3.19, 27.79], [-4.62, 0.07, 7.15], [-8.85, 2.76, 6.88], [-6.84, -3.07, 8.76], [-6.84, -0.22, 8.95], [-4.41, 0.08, 11.22], [-4.78, -3.21, 11.14], [-6.64, -3.01, 13.21], [-6.79, -0.21, 13.21], [-4.34, -0.01, 15.3], [-8.81, 2.79, 15.3], [-6.64, -3.01, 17.38], [-6.79, -0.21, 17.38], [-4.34, -0.01, 19.47], [-4.77, -3.21, 19.47], [-6.64, -3.01, 21.56], [-6.79, -0.21, 21.56], [-4.37, 0.1, 23.6], [-4.74, -3.18, 23.57], [-6.81, -3.02, 26.0], [-6.79, -0.13, 25.88], [-4.58, 0.2, 27.62], [-4.82, -3.03, 27.87], [-2.76, 0.04, 53.6], [-2.5, -0.36, 52.11], [-9.25, 2.49, 51.85], [-3.06, -2.02, 51.85], [-3.29, 0.82, 51.03], [-7.67, 2.51, 50.77], [-7.93, 0.62, 50.4], [-5.8, 2.11, 50.42], [-4.07, 1.98, 49.7], [-4.24, -2.63, 49.27], [-2.28, 1.6, 48.67], [-4.53, 0.16, 48.75], [-5.11, -1.34, 48.38], [-4.58, 2.76, 47.89], [-4.75, -1.79, 46.79], [-4.79, 3.05, 46.2], [-8.7, 1.6, 45.82], [-6.42, 3.07, 45.83], [-3.98, 1.83, 45.29], [-4.25, -2.56, 45.05], [-6.0, -2.34, 44.37], [-3.77, -0.84, 44.38], [-3.3, 0.87, 43.7], [-7.61, 2.49, 43.46], [-2.89, 2.72, 42.94], [-5.16, 1.24, 42.92], [-6.8, 1.26, 42.55], [-2.8, 0.11, 41.96], [-7.05, 1.61, 40.88], [-2.55, -0.24, 40.29], [-5.37, -3.28, 39.93], [-3.11, -1.78, 39.91], [-3.36, 0.99, 39.39], [-7.56, 2.37, 39.14], [-8.0, 0.66, 38.46], [-5.79, 2.18, 38.48], [-4.03, 1.95, 37.79], [-4.19, -2.68, 37.55], [-2.18, 1.57, 37.0], [-4.46, 0.1, 37.04], [-5.0, -1.45, 36.64], [-4.54, 2.7, 36.05], [-4.73, -1.82, 34.91], [-4.71, 3.16, 34.45], [-8.37, 1.54, 33.99], [-6.3, 3.26, 33.96], [-3.79, 1.86, 33.6], [-4.19, -2.52, 33.2], [-5.94, -2.6, 32.45], [-3.77, -0.83, 32.41], [-3.22, 1.01, 32.09], [-7.37, 2.43, 31.62], [-2.51, 2.53, 31.11], [-4.82, 1.19, 30.95], [-6.57, 1.1, 30.92], [-7.05, 0.78, 29.31], [-7.22, -2.96, 53.6], [-6.96, -3.36, 52.11], [-4.79, 5.49, 51.85], [-7.52, -5.02, 51.85], [-7.75, -2.18, 51.03], [-12.13, -0.49, 50.77], [-3.47, 3.62, 50.4], [-10.26, -0.89, 50.42], [-8.53, -1.02, 49.7], [-8.7, -5.63, 49.27], [-6.74, -1.4, 48.67], [-8.99, -2.84, 48.75], [-9.57, -4.35, 48.38], [-9.04, -0.24, 47.89], [-9.21, -4.79, 46.79], [-9.25, 0.05, 46.2], [-4.24, 4.6, 45.82], [-10.88, 0.07, 45.83], [-8.44, -1.18, 45.29], [-8.71, -5.56, 45.05], [-1.54, 0.66, 44.37], [-8.23, -3.84, 44.38], [-7.76, -2.13, 43.7], [-12.07, -0.51, 43.46], [-7.35, -0.28, 42.94], [-9.62, -1.76, 42.92], [-11.26, -1.74, 42.55], [-7.26, -2.89, 41.96], [-11.51, -1.39, 40.88], [-7.01, -3.24, 40.29], [-0.91, -0.27, 39.93], [-7.57, -4.78, 39.91], [-7.82, -2.01, 39.39], [-12.02, -0.63, 39.14], [-3.54, 3.66, 38.46], [-10.25, -0.82, 38.48], [-8.49, -1.05, 37.79], [-8.65, -5.68, 37.55], [-6.64, -1.43, 37.0], [-8.92, -2.9, 37.04], [-9.46, -4.45, 36.64], [-9.0, -0.3, 36.05], [-9.27, -4.76, 34.91], [-9.22, 0.17, 34.46], [-3.99, 4.64, 34.21], [-10.83, 0.45, 34.15], [-8.62, -1.37, 33.72], [-8.64, -5.57, 33.27], [-1.44, 0.38, 32.4], [-8.25, -3.89, 32.41], [-7.79, -2.07, 32.25], [-11.7, -0.71, 31.94], [-6.98, -0.29, 31.79], [-9.12, -1.74, 30.91], [-10.93, -1.78, 30.82], [-11.34, -1.27, 29.36]], "relaxed_positions_A": [[-0.3, 0.07, 7.15], [-4.53, 2.76, 6.88], [-6.56, 2.94, 8.76], [-2.52, -0.22, 8.95], [-0.09, 0.08, 11.22], [-4.5, 2.79, 11.14], [-6.36, 2.99, 13.21], [-2.47, -0.21, 13.21], [-4.06, 5.99, 15.3], [-4.49, 2.79, 15.3], [-6.36, 2.99, 17.38], [-2.47, -0.21, 17.38], [-4.06, 5.99, 19.47], [-4.49, 2.79, 19.47], [-6.36, 2.99, 21.56], [-2.47, -0.21, 21.56], [-0.04, 0.06, 23.61], [-4.52, 2.82, 23.62], [-6.55, 3.02, 25.93], [-2.52, -0.14, 25.72], [-0.25, 0.1, 27.54], [-4.54, 2.87, 27.76], [-8.94, 0.07, 7.15], [-9.13, -3.24, 6.88], [-2.24, 2.94, 8.76], [-11.16, -0.22, 8.95], [-8.73, 0.08, 11.22], [-9.1, -3.21, 11.14], [-2.04, 2.99, 13.21], [-11.11, -0.21, 13.21], [-8.66, -0.01, 15.3], [-9.09, -3.21, 15.3], [-2.04, 2.99, 17.38], [-11.11, -0.21, 17.38], [-8.66, -0.01, 19.47], [-9.09, -3.21, 19.47], [-2.04, 2.99, 21.56], [-11.11, -0.21, 21.56], [-8.71, 0.09, 23.58], [-9.11, -3.19, 23.61], [-2.2, 3.01, 25.9], [-11.17, -0.16, 25.74], [-8.51, 0.32, 28.07], [-9.08, -3.23, 27.74], [-4.62, 0.07, 7.15], [-8.85, 2.76, 6.88], [-6.84, -3.07, 8.76], [-6.84, -0.22, 8.95], [-4.41, 0.08, 11.22], [-4.78, -3.21, 11.14], [-6.64, -3.01, 13.21], [-6.79, -0.21, 13.21], [-4.34, -0.01, 15.3], [-8.81, 2.79, 15.3], [-6.64, -3.01, 17.38], [-6.79, -0.21, 17.38], [-4.34, -0.01, 19.47], [-4.77, -3.21, 19.47], [-6.64, -3.01, 21.56], [-6.79, -0.21, 21.56], [-4.4, 0.09, 23.54], [-4.77, -3.19, 23.61], [-6.81, -3.01, 25.96], [-6.8, -0.13, 25.85], [-4.56, 0.2, 27.56], [-4.85, -3.03, 27.85], [-2.73, 0.01, 53.59], [-2.47, -0.39, 52.09], [-9.22, 2.46, 51.83], [-3.03, -2.05, 51.83], [-3.25, 0.79, 51.01], [-7.64, 2.48, 50.75], [-7.9, 0.59, 50.38], [-5.77, 2.08, 50.4], [-4.04, 1.95, 49.68], [-4.21, -2.66, 49.25], [-2.24, 1.57, 48.65], [-4.5, 0.13, 48.73], [-5.08, -1.37, 48.36], [-4.55, 2.73, 47.88], [-4.71, -1.82, 46.77], [-4.75, 3.02, 46.18], [-8.67, 1.57, 45.8], [-6.39, 3.04, 45.81], [-3.94, 1.8, 45.28], [-4.21, -2.59, 45.04], [-5.97, -2.37, 44.35], [-3.74, -0.87, 44.36], [-3.27, 0.84, 43.68], [-7.58, 2.46, 43.44], [-2.85, 2.69, 42.92], [-5.13, 1.21, 42.9], [-6.77, 1.23, 42.54], [-2.76, 0.08, 41.94], [-7.02, 1.58, 40.87], [-2.52, -0.27, 40.27], [-5.34, -3.31, 39.91], [-3.08, -1.81, 39.89], [-3.32, 0.96, 39.37], [-7.52, 2.34, 39.13], [-7.97, 0.63, 38.44], [-5.75, 2.15, 38.46], [-4.0, 1.92, 37.78], [-4.16, -2.71, 37.53], [-2.14, 1.54, 36.99], [-4.43, 0.07, 37.02], [-4.97, -1.48, 36.63], [-4.51, 2.67, 36.03], [-4.7, -1.84, 34.92], [-4.7, 3.15, 34.42], [-8.35, 1.53, 34.0], [-6.29, 3.26, 33.95], [-3.81, 1.84, 33.56], [-4.16, -2.55, 33.15], [-5.93, -2.63, 32.48], [-3.78, -0.86, 32.41], [-3.23, 0.99, 32.05], [-7.38, 2.43, 31.62], [-2.5, 2.52, 31.09], [-4.81, 1.17, 30.92], [-6.56, 1.09, 30.88], [-7.07, 0.8, 29.3], [-7.19, -2.99, 53.59], [-6.93, -3.39, 52.09], [-4.76, 5.46, 51.83], [-7.49, -5.05, 51.83], [-7.71, -2.21, 51.01], [-12.1, -0.52, 50.75], [-3.44, 3.59, 50.38], [-10.23, -0.92, 50.4], [-8.5, -1.05, 49.68], [-8.67, -5.66, 49.25], [-6.7, -1.43, 48.65], [-8.96, -2.87, 48.73], [-9.54, -4.38, 48.36], [-9.01, -0.27, 47.88], [-9.17, -4.82, 46.77], [-9.21, 0.02, 46.18], [-4.21, 4.57, 45.8], [-10.85, 0.04, 45.81], [-8.4, -1.21, 45.28], [-8.67, -5.59, 45.04], [-1.51, 0.63, 44.35], [-8.2, -3.87, 44.36], [-7.73, -2.16, 43.68], [-12.04, -0.54, 43.44], [-7.31, -0.31, 42.92], [-9.59, -1.79, 42.9], [-11.23, -1.77, 42.54], [-7.22, -2.92, 41.94], [-11.48, -1.43, 40.87], [-6.98, -3.27, 40.27], [-0.88, -0.3, 39.91], [-7.54, -4.81, 39.89], [-7.78, -2.04, 39.37], [-11.98, -0.66, 39.13], [-3.51, 3.63, 38.44], [-10.21, -0.85, 38.46], [-8.46, -1.08, 37.78], [-8.62, -5.71, 37.53], [-6.6, -1.46, 36.99], [-8.89, -2.93, 37.02], [-9.43, -4.48, 36.63], [-8.97, -0.33, 36.03], [-9.22, -4.79, 34.92], [-9.19, 0.15, 34.43], [-3.96, 4.63, 34.19], [-10.81, 0.41, 34.11], [-8.59, -1.39, 33.7], [-8.63, -5.59, 33.21], [-1.44, 0.36, 32.42], [-8.26, -3.91, 32.38], [-7.78, -2.08, 32.2], [-11.74, -0.7, 31.88], [-6.97, -0.32, 31.74], [-9.14, -1.73, 30.91], [-10.93, -1.81, 30.78], [-11.32, -1.34, 29.31]], "largest_force_eV_per_A": 0.067}, "notes_on_the_results": {"warnings": ["The comparison with measurements had no search of the whole zone, and took every spin–orbit shift from r²SCAN, so it doesn't test how the edges of GeTe are found here."], "why_null": "Values of valence_offset_eV, conduction_offset_eV, interface_dipole_eV and alignment that aren't known to be sound are left out."}, "run_times": ["structure search with the learned potential PET-MAD and D3 (178 atoms): 442 s on 16 vCPUs (AMD EPYC).", "r²SCAN+rVV10 potentials and edges of a bulk crystal in our DFT code, 2 runs (2 to 28 atoms): 11 to 12 s each on 16 vCPUs (AMD EPYC, Intel Xeon).", "HSE06 band edges of a bulk crystal in our DFT code (2 atoms): 11 s on 16 vCPUs (AMD EPYC).", "HSE06 band edges of a bulk crystal in our DFT code (28 atoms): 8 s on 60 vCPUs (AMD EPYC).", "r²SCAN+rVV10 relaxation of a slab in our DFT code, 3 runs (66 to 178 atoms): 82 to 696 s each on 16 vCPUs (Intel Xeon).", "r²SCAN+rVV10 single point of a slab in our DFT code, 3 runs (66 to 178 atoms): 90 to 338 s each on 16 vCPUs (Intel Xeon).", "HSE06 band edges of GeTe, at listed points and over the zone, in our DFT code (2 atoms): 11 s on 16 vCPUs (AMD EPYC).", "HSE06 band edges of GeTe over the zone, without and with spin–orbit coupling, each started from r²SCAN, in our DFT code (2 atoms): 110 s on 16 vCPUs (Intel Xeon).", "HSE06 band edges of TaVO₅, at listed points and over the zone, in our DFT code (28 atoms): 33 s on 16 vCPUs (AMD EPYC)."]}